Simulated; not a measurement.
{"series": "The wires of Pt2Si (space group I4/mmm) along [001]", "what_changes": "the diameter, and with it the cross-section's shape and any surplus element", "about": "These values are gathered from the members' own records, and the series may have further members that aren't given here. A pair of members is compared in the methods that have both. The methods disagree on it if two put it in opposite orders, each by more than any stated margin, and it's otherwise too close to tell if one is within that margin. Signs are counted likewise. A percentage is null where the mean size is within the margin. Agreement between methods doesn't show that they're right.", "quantities": [{"quantity": "the ballistic conductance per area along [001], in 1/(fΩ m²)", "methods_and_checks": ["Plane-wave DFT in VASP, for perfect, free-standing cuts through the crystal, relaxed in r²SCAN in their shortest repeat, and scaled to each other method's lattice. PBEsol+SOC has spin–orbit coupling. Sizes are nominal. The ballistic conductance counts the open channels at 300 K, and isn't a resistivity. It hasn't been checked against measurements."], "members": [{"member": "0.45 nm, of Pt4Si2", "note": "An atom moved by 1.4 Å from the ideal cut, so this has partly rebuilt itself, and may no longer have the named faces or the crystal's packing. In r²SCAN, PBEsol, RPBE and PBEsol+SOC it has a gap, so only thermal carriers conduct, and their number is very unsure, as these functionals usually underestimate gaps. The work function is then counted from within that gap.", "r²SCAN": 0.245, "PBEsol": 0.198, "RPBE": 0.322, "PBEsol+SOC": 0.256}, {"member": "0.63 nm, of Pt8Si4", "r²SCAN": 0.62, "PBEsol": 0.747, "RPBE": 0.65, "PBEsol+SOC": 0.57}, {"member": "0.77 nm, of Pt12Si6", "note": "It has moments in r²SCAN, unlike the bulk in these runs. r²SCAN tends to overestimate a metal's moments, so they may be too large or spurious. Only r²SCAN's values are of a state with spin, as the other methods' final runs have none, which is part of their spread. In r²SCAN two starts ended in different states of the spins, and this is the lowest that we found. In r²SCAN the conductance changes by over half within 0.1 eV of the chemical potential, so a small error in the levels would move it much.", "r²SCAN": 0.577, "PBEsol": 0.579, "RPBE": 0.568, "PBEsol+SOC": 0.32}], "agreement": {"margin": 0.03, "all methods": {"on_each_member's_sign": {"agree": 3, "disagree": 0}, "on_each_pair's_order": {"agree": 3, "disagree": 0}}, "PBEsol against r²SCAN": {"on_each_member's_sign": {"agree": 3, "disagree": 0}, "on_each_pair's_order": {"agree": 3, "disagree": 0}, "mean_difference": 0.0273, "mean_absolute_difference_as_percent_of_the_mean_size": 12.2, "mean_absolute_difference_in_changes_between_members_as_percent_of_their_mean_size": 46.4}, "RPBE against r²SCAN": {"on_each_member's_sign": {"agree": 3, "disagree": 0}, "on_each_pair's_order": {"agree": 3, "disagree": 0}, "mean_difference": 0.0327, "mean_absolute_difference_as_percent_of_the_mean_size": 8.0, "mean_absolute_difference_in_changes_between_members_as_percent_of_their_mean_size": 22.9}, "PBEsol+SOC against r²SCAN": {"on_each_member's_sign": {"agree": 3, "disagree": 0}, "on_each_pair's_order": {"agree": 3, "disagree": 0}, "mean_difference": -0.0987, "mean_absolute_difference_as_percent_of_the_mean_size": 22.1, "mean_absolute_difference_in_changes_between_members_as_percent_of_their_mean_size": 71.5}}}, {"quantity": "the excess energy over the bulk and any surplus element, for the nominal surface, in J/m²", "methods_and_checks": ["Plane-wave DFT in VASP, for perfect, free-standing cuts through the crystal, relaxed in r²SCAN in their shortest repeat, and scaled to each other method's lattice. PBEsol+SOC has spin–orbit coupling. Sizes are nominal. The ballistic conductance counts the open channels at 300 K, and isn't a resistivity. It hasn't been checked against measurements."], "members": [{"member": "0.45 nm, of Pt4Si2", "note": "An atom moved by 1.4 Å from the ideal cut, so this has partly rebuilt itself, and may no longer have the named faces or the crystal's packing. In r²SCAN, PBEsol, RPBE and PBEsol+SOC it has a gap, so only thermal carriers conduct, and their number is very unsure, as these functionals usually underestimate gaps. The work function is then counted from within that gap.", "r²SCAN": 1.69, "PBEsol": 1.83, "RPBE": 1.23}, {"member": "0.63 nm, of Pt8Si4", "r²SCAN": 1.92, "PBEsol": 2.06, "RPBE": 1.47}, {"member": "0.77 nm, of Pt12Si6", "note": "It has moments in r²SCAN, unlike the bulk in these runs. r²SCAN tends to overestimate a metal's moments, so they may be too large or spurious. Only r²SCAN's values are of a state with spin, as the other methods' final runs have none, which is part of their spread. In r²SCAN two starts ended in different states of the spins, and this is the lowest that we found. In r²SCAN the conductance changes by over half within 0.1 eV of the chemical potential, so a small error in the levels would move it much.", "r²SCAN": 1.93, "PBEsol": 2.08, "RPBE": 1.48}], "agreement": {"margin": 0.03, "all methods": {"on_each_member's_sign": {"agree": 3, "disagree": 0}, "on_each_pair's_order": {"agree": 2, "disagree": 0, "too_close_to_tell": 1}}, "PBEsol against r²SCAN": {"on_each_member's_sign": {"agree": 3, "disagree": 0}, "on_each_pair's_order": {"agree": 2, "disagree": 0, "too_close_to_tell": 1}, "mean_difference": 0.143, "mean_absolute_difference_as_percent_of_the_mean_size": 7.8, "mean_absolute_difference_in_changes_between_members_as_percent_of_their_mean_size": 4.2}, "RPBE against r²SCAN": {"on_each_member's_sign": {"agree": 3, "disagree": 0}, "on_each_pair's_order": {"agree": 2, "disagree": 0, "too_close_to_tell": 1}, "mean_difference": -0.453, "mean_absolute_difference_as_percent_of_the_mean_size": 24.5, "mean_absolute_difference_in_changes_between_members_as_percent_of_their_mean_size": 4.2}}}]}